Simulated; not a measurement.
{"formula": "MnMo2S4", "space_group": "C2/m", "property": "band gap", "method": {"name": "HSE06, without phonons or spin–orbit coupling", "program": "dft", "known_error": "In our tests on 44 magnetic insulators of 3d metals, HSE06 missed the measured gap, mostly an edge of absorption, by 0.7 eV on average, and was usually too wide."}, "notes": ["Whether the gap is direct is judged in the zone of the magnetic cell, which is 4 times as large as the crystal's primitive cell and folds its bands.", "The remaining notes are on the crystal's structure and ground state.", "r²SCAN can choose the wrong magnetic order, or give one to a crystal that really has none."], "caution": "Some of these results are doubtful; see the notes after them.", "structure": {"cell": {"a": 13.276, "b": 3.305, "c": 5.936, "beta": 113.15}, "sites": [["Mn", "2a", 0, 0, 0], ["Mo", "4i", 0.2565, 0, 0.3135], ["S", "4i", 0.1127, 0, 0.4541], ["S", "4i", 0.3574, 0, 0.0163]], "relaxed_in": "r²SCAN", "starting_structure": "a guess, made by putting other elements into another crystal's structure, and relaxing or resizing it with learned potentials"}, "values": {"band_gap_eV": 1.09, "gap_type": "indirect, but nearly direct", "least_direct_gap_eV": 1.11}, "ground_state": {"method": "r²SCAN", "program": "dft", "energy_above_hull_meV_per_atom": 40, "band_gap_eV": 0.33, "magnetic_order": "antiferromagnetic"}, "notes_on_the_results": {"notes": ["HSE06 can hold up moments and open a false gap in a compound of a 4d or 5d metal that is really a metal, as many ruthenates and molybdates are.", "The remaining notes are on the crystal's structure and ground state.", "In its magnetic order, a distortion strains the crystal by up to 0.3% and shifts atoms by up to 0.01 Å, which is averaged out in the structure that is given."]}, "run_times": {"this_property": ["HSE06 single point with band energies (28 atoms, 18 k-points, bands at 12 k-points, spin-polarised): 1.9 min on 16 vCPUs (AMD EPYC)."]}}